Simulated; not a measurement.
{"property": "local vibrational modes of a defect", "host": "diamond", "formula": "C", "defect": "an interstitial N", "symbol": "N_i", "charge": "+1", "space_group_of_the_host": "Fd-3m", "series": ["Local modes of an interstitial atom in diamond", "Local modes of N_i in diamond, by charge", "Local modes of N_i(+1) across hosts"], "method": "Every value is calculated by DFT, and not measured, in the plane-wave PAW program VASP 6.6.1, and is in the meta-GGA r²SCAN unless it's under another method's name. The cell has 96 sites, on the lattice of r²SCAN in our DFT code, with one mean-value k-point, a cutoff of 500 eV and the PAW files C_GW_new and N_GW_new. Its charge has a uniform background, and its forces no correction for that. Each run began with a rough one in PBEsol, from neutral atoms, whose mismatch in charge can set off a BRMIX warning there. The form and spin that it starts from were the lowest at this charge in HSE06, in a search of many sites, shapes and spins in our DFT code, in which this charge is stable for some Fermi levels. That leaves out states whose carrier spreads into the host's bands. Such a search misses a lower form in about 4% of cases. r²SCAN relaxed that start, and moved the light atom (N#1) by ±0.02 Å along three axes. The other force constants began as the perfect supercell's in r²SCAN, with guessed springs for new bonds. Those that a local mode needs were then calculated, by further moves along it, until at least 95% of it lay along calculated moves. That analysis is by our own code. To compare methods, the screened hybrid HSE06 and the GGAs PBEsol and RPBE were each set to relax the defect in that cell, and to move it there along the highest of those modes, up to three (only the highest of a degenerate set), allowing for a small change in their shape. All keep that one lattice. Each method's own would change its values. There is no dispersion term, spin–orbit coupling, temperature or zero-point expansion of the lattice.", "lab_check": "For modes of heavier atoms, r²SCAN passed a check against 45 measured lines in semiconductors, with none in an oxide. It found no mode for one. Its harmonic values of the rest were 2.0% off on average and 9% at worst, and its changes between defects in one host were 8% off, with the right sign in 269 of the 270 that were over 3%. HSE06 was about 2% off, and PBEsol and RPBE 3 to 4% too low. Over both H and heavier atoms, 45 isotope shifts were 4.6% off. Most of the measured lines were read in abstracts, reviews and tables, and no mode in a gap of the host's bands was among them.", "known_error": "In 95 defects in oxides, nitrides and other crystals with wide gaps, a cell of about twice this size changed local modes by 0.5% on average and 2.6% at most, but for one that relaxed otherwise. A 2×2×2 k-mesh changed those of about 120 defects by 0.2% on average and 3% at most. Harder PAW files at 950 eV changed 115 defects' modes by 0.5% on average and 7% at most. Moving every atom changed three defects' by at most 0.2%. A mode near a band's edge can count as local in one cell and not in another, and one can be missed if it's weakly localised, above all in a gap, or if it lies mostly on a displaced neighbour. Under 1,000 cm⁻¹ HSE06's values, which come from its forces, are now and then rough. ", "definitions": "A local mode here lies outside the perfect crystal's phonon bands (over 1% above their top, or in a gap and 2.5% clear of them), and has at least 30% of its kinetic energy on the light atoms and their neighbours. The defect's other atoms may have modes of their own, which are given apart, and only where they were calculated and lie over 2% above the bands. The point group is that of the atoms within about 3 Å of the defect, to 0.05 Å. Modes that it makes degenerate are given as one, at their mean, since the cell's shape and its k-points can split them, and can lower the point group too. Wavenumbers are harmonic unless they're called anharmonic, and are for each element's commonest isotope. Whether a mode shows in infrared absorption or Raman scattering isn't calculated. A light atom's force constants and own wavenumbers are with every other atom held, along its three principal axes, and aren't lines of a spectrum. Its quartiles are those of the wavenumbers among which its kinetic energy along that axis is shared once all atoms move. Inside the host's bands these are rough, since they rest mostly on the perfect crystal's force constants, and are no sharp lines. A small v is a vacancy.", "structure_in_r²SCAN": {"shape": "One N lies 0.65 Å from a 4-fold site of C, with 3 C at 1.25 to 1.40 Å. Of the host's other atoms, these have drawn apart: C–C from 1.54 to 2.15 Å and C–C from 1.54 to 2.18 Å.", "point_group": "C2, but within 0.15 Å of C2v", "atoms_Å": {"N#1": "0.000 0.000 0.000", "C#2": "-0.016 -1.254 -0.018", "C#3": "0.951 0.464 0.902", "C#4": "-0.967 0.448 -0.913", "C#5": "0.948 -1.754 -0.914", "C#6": "-0.986 -1.738 0.873"}, "largest_force_left_eV/Å": 0.005}, "electrons_in_r²SCAN": {"net_spin_μB": 0, "least_gap_within_one_spin_at_the_k_point_eV": 1.26, "energies_of_other_net_spins_above_it_unrelaxed_eV": {"2 μB": 0.78}}, "top_of_the_host's_phonon_bands_in_r²SCAN": "1349 cm⁻¹, from the force constants of a perfect cell of 216 sites.", "local_modes": [{"r²SCAN_wavenumber_cm⁻¹": 1883, "degeneracy": 1, "lies": "40% above the host's phonon bands", "motion": "It mainly stretches C#2–N#1.", "shares_of_its_kinetic_energy": {"C#2": 0.49, "N#1": 0.49}, "moves_for_a_longest_of_1": {"N#1": "0.04 0.92 0.04", "C#2": "-0.02 -1.00 -0.02", "C#3": "0.01 -0.05 -0.03", "C#4": "-0.04 -0.04 -0.01", "C#5": "-0.02 0.00 0.05"}, "changes_of_bonds_with_those_moves": {"N#1–C#2": 1.92, "N#1–C#3": -0.4, "N#1–C#4": -0.22}, "direction_of_N#1's_move": "4° from a ⟨100⟩ direction", "isotopes_in_r²SCAN": [{"change": "¹⁵N in place of ¹⁴N at N#1", "wavenumber_cm⁻¹": 1852, "shift_cm⁻¹": -30.6}, {"change": "¹³C in place of ¹²C at C#2", "wavenumber_cm⁻¹": 1847, "shift_cm⁻¹": -35.7}], "by_method_cm⁻¹": {"r²SCAN": 1883, "HSE06": 1904, "PBEsol": 1849, "RPBE": 1853, "r²SCAN on a shifted 2×2×2 k-mesh": 1884}, "methods'_range_as_%_of_their_mean": 2.9}, {"r²SCAN_wavenumber_cm⁻¹": 1558, "degeneracy": 1, "lies": "16% above the host's phonon bands", "motion": "It's mostly a motion of other atoms, with under a tenth of its kinetic energy on N#1.", "shares_of_its_kinetic_energy": {"C#2": 0.5, "C#6": 0.24, "C#5": 0.21}, "moves_for_a_longest_of_1": {"N#1": "0.03 -0.01 0.04", "C#2": "-0.79 0.00 0.62", "C#5": "0.51 -0.14 -0.39", "C#6": "0.55 0.15 -0.41"}, "isotopes_in_r²SCAN": [{"change": "¹³C in place of ¹²C at C#2", "wavenumber_cm⁻¹": 1529, "shift_cm⁻¹": -29.7}], "by_method_cm⁻¹": {"r²SCAN": 1558, "HSE06": 1572, "PBEsol": 1546, "RPBE": 1549, "r²SCAN on a shifted 2×2×2 k-mesh": 1557}, "methods'_range_as_%_of_their_mean": 1.6}, {"r²SCAN_wavenumber_cm⁻¹": 1412, "degeneracy": 1, "lies": "5% above the host's phonon bands", "shares_of_its_kinetic_energy": {"N#1": 0.43, "C#3": 0.29, "C#4": 0.15}, "moves_for_a_longest_of_1": {"N#1": "-0.75 -0.03 -0.66", "C#2": "-0.02 -0.13 0.02", "C#3": "0.67 0.39 0.42", "C#4": "0.54 -0.24 0.27", "C#5": "-0.11 0.03 -0.07", "C#6": "0.03 0.06 -0.11"}, "changes_of_bonds_with_those_moves": {"N#1–C#3": 1.81, "N#1–C#4": -1.56}, "direction_of_N#1's_move": "4° from a ⟨110⟩ direction", "isotopes_in_r²SCAN": [{"change": "¹⁵N in place of ¹⁴N at N#1", "wavenumber_cm⁻¹": 1393, "shift_cm⁻¹": -19.1}], "by_method_cm⁻¹": {"r²SCAN": 1412, "HSE06": 1439, "PBEsol": 1413, "RPBE": 1408, "r²SCAN on a shifted 2×2×2 k-mesh": 1418}, "methods'_range_as_%_of_their_mean": 2.2}], "light_atoms_in_r²SCAN": [{"atom": "N#1", "neighbours_Å": {"C#2": 1.254, "C#3": 1.391, "C#4": 1.403}, "principal_axes": [{"axis": "-0.06 -1.00 -0.06", "force_constant_eV/Å²": 108.4, "own_wavenumber_cm⁻¹": 1451, "quartiles_cm⁻¹": [680, 1360, 1880]}, {"axis": "0.77 -0.08 0.63", "force_constant_eV/Å²": 62.8, "own_wavenumber_cm⁻¹": 1104, "quartiles_cm⁻¹": [580, 1280, 1410]}, {"axis": "-0.63 0.00 0.77", "force_constant_eV/Å²": 10.9, "own_wavenumber_cm⁻¹": 461, "quartiles_cm⁻¹": [340, 340, 410]}]}], "bonds_by_method_Å": {"N#1–C#2": {"r²SCAN": 1.254, "HSE06": 1.254, "PBEsol": 1.262, "RPBE": 1.262, "r²SCAN on a shifted 2×2×2 k-mesh": 1.254}}, "host_crystal": {"primitive_cell_Å": ["0.0000 1.7799 -1.7799", "-1.7799 -1.7799 0.0000", "0.0000 1.7799 1.7799"], "supercell_matrices": {"96 sites": [[2, 4, 4], [0, 4, 1], [-2, 0, 3]]}}, "run_times": ["r²SCAN relaxation, force constants and local modes, in VASP, in the small cell (97 atoms): 1,756 s on 16 vCPUs (AMD EPYC).", "HSE06 relaxation and displacements, in VASP, in the small cell (97 atoms): 1,457 s on 16 vCPUs (AMD EPYC).", "PBEsol relaxation and displacements, in VASP, in the small cell (97 atoms): 302 s on 16 vCPUs (AMD EPYC).", "RPBE relaxation and displacements, in VASP, in the small cell (97 atoms): 283 s on 16 vCPUs (AMD EPYC).", "r²SCAN relaxation and displacements, in VASP, in the small cell, on a 2×2×2 k-mesh (97 atoms): 1,826 s on 16 vCPUs (AMD EPYC).", "r²SCAN single point at another spin, in VASP, in the small cell (97 atoms): 140 s on 16 vCPUs (Intel Xeon)."]}